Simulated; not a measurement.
{"formula": "ZrVAt6", "space_group": "P-31m", "property": "altermagnetism and spin splitting", "method": {"name": "r²SCAN+rVV10", "program": "dft", "known_error": "Its classing of a given order agreed with a second analysis for all 137 antiferromagnets in our tests, so it is as sure as the calculated order and structure."}, "notes": ["In the calculated order, spins are opposed in all of the V–V pairs at 6.83 Å and in none at 7.36 Å. The real crystal's pattern can be another.", "The values leave out spin–orbit coupling.", "The remaining notes are on the crystal's structure and ground state.", "Nearly all the compounds of At from which the hull is built are copies of like elements' compounds, so a missing competing phase is likelier than usual.", "Spin–orbit coupling, left out unless a result names it, is strong in At. In our r²SCAN tests it raised four astatides' formation energies by 0.2 eV per At atom, lowered KAtF₄'s by as much, and narrowed the astatides' gaps by up to 0.9 eV.", "The ground state's band edges weren't searched for again with spin–orbit coupling, so its gap with that may be too wide. The ground state's two gaps alone don't show whether spin–orbit coupling has inverted the bands.", "Without a U, the gap in r²SCAN+rVV10 of a compound with moments on an open d shell can be several times too narrow.", "With spin–orbit coupling a gap in r²SCAN+rVV10 is usually too narrow, unless the bands are inverted, so it needn't be nearer the real one than the gap without.", "r²SCAN+rVV10 can choose the wrong magnetic order, or give one to a crystal that really has none."], "values": {"is_altermagnet": false, "largest_spin_moment_within_a_sphere_μB": 2.56}, "structure": {"cell": {"a": 7.364, "c": 6.828}, "sites": [["Zr", "1a", 0, 0, 0], ["V", "1b", 0, 0, 0.5], ["At", "6k", 0.325, 0, 0.2548]], "relaxed_in": "r²SCAN+rVV10", "starting_structure": "a guess, made by putting other elements into another crystal's structure, with its cell estimated from like compounds, by learned potentials and a fit to DFT's volumes"}, "ground_state": {"method": "r²SCAN+rVV10", "program": "dft", "energy_above_hull_meV_per_atom": 0, "magnetic_order": "antiferromagnetic"}, "notes_on_the_results": {"notes": ["It isn't an altermagnet, since a translation takes one spin's atoms to the other's, which makes the two spins' bands the same at every k-point. None of the orders that were searched is one."]}}